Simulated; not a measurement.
{"subject": "Segregation of Au to the Σ3 (111)[1-10] symmetric tilt boundary of Cu (fcc)", "series": ["Guests at the Σ3 (111)[1-10] symmetric tilt boundary of Cu (fcc), in which the guest changes", "Au at the grain boundaries of Cu (fcc), in which the boundary changes", "Au at the Σ3 (111)[1-10] symmetric tilt boundary of fcc metals, in which the host changes"], "method": "Plane-wave PAW r²SCAN, at a cutoff of 450 eV, with no spin–orbit coupling, zero-point energy or entropy. The periodic cell has 144 sites and one guest for every 0.66 nm² of the boundary, 8.8 Å from its images. Its size is fixed, and its second boundary, whose atoms are held, is 12.4 Å away. The learned potential PET-MAD proposed forms at the boundary from 15 starts. r²SCAN relaxed 2 of those forms, mostly the likeliest to be lowest. The perfect crystal, in a cell of 108 sites, was searched likewise. The starts had the guest both on sites and in holes, and an atom that it replaces goes to the perfect crystal. A guest beside a vacancy wasn't tried, and a large one may lie lower there. Relaxations ran to 0.015 eV/Å, looser than the program's default, on 6 k-points with a Gaussian smearing of 0.25 eV. Each energy is a single point on 35 k-points, at a smearing of 0.15 eV, with a search for lower electronic states, extrapolated to no smearing. In those the program solves a few k-points and interpolates to the rest, which isn't its default, and the search's trials take a coarser mesh. The other cells' meshes are about as dense. The other methods are such single points on r²SCAN's lowest structures, scaled to their own volume of Cu: PBEsol (360 eV, lengths × 0.9964) and RPBE (360 eV, lengths × 1.0269). Neighbours are an element's atoms up to 1.25 times as far as its nearest. A segregation energy is a form's energy less that of the guest's lowest form in the perfect crystal, so a negative one means that the boundary binds it. Whether the guest would dissolve or precipitate isn't tested.", "known_errors": "In our tests on 14 cases in metals, twice the area moved the lowest segregation energy by 0.04 eV on average (6% of the mean size, and at most 0.20 eV), and the change in the work of separation by 0.05 eV on average (5% of the mean size, and at most 0.39 eV). Harder searches on other potentials found a form over 0.05 eV lower, in the bulk or at the boundary, in none of 40 random cases, and on the faces in 1 of 40.", "lab_check": "This sort missed its lab check, of segregation energies in metals. Differences between guests' enthalpies in one metal were off by 0.43 eV, or 139% of their measured size. The median of three of our higher-energy boundaries stood for a polycrystal. Ours is the lowest site's energy at 0 K, while a measurement is made hot, and averages over many sites.", "clean_boundary": {"method": "r²SCAN", "crystal": "fcc", "sigma": 3, "disorientation_deg": 60.0, "energy_J_m2": 0.024, "excess_volume_A": -0.0, "work_of_separation_J_m2": 3.15, "roomiest_hole_radius_A": 1.79, "roomiest_hole_radius_in_the_bulk_A": 1.79, "repeat_in_coincidence_cells": 1, "found_by": "A search of 3,379 trials on interatomic potentials, ranked by the learned PET-MAD, varied the grains' slide, the boundary's number of atoms and its repeat, at the crystal's composition. r²SCAN relaxed the lowest candidates, and this is the lowest of those that ended soundly, or the simplest that ties with it."}, "in_the_perfect_crystal": [{"form": "in place of Cu", "r²SCAN": {"site_without_the_guest": {"neighbours": "12 Cu at a mean 2.53 Å", "Voronoi_volume_A3": 11.4}, "guest_to_neighbours_A": {"Cu": [2.6, 2.6, 2.6, 2.6, 2.6, 2.6, 2.6, 2.6, 2.6, 2.6, 2.6, 2.6]}, "guest_Voronoi_volume_A3": 12.4, "largest_move_of_the_host_A": 0.07, "guest_Bader_charge_e": -0.59}}], "at_the_boundary": [{"form": "in place of Cu, on the plane", "such_places_per_nm2": 18.06, "r²SCAN": {"site_without_the_guest": {"neighbours": "12 Cu at a mean 2.53 Å", "Voronoi_volume_A3": 11.4}, "guest_to_neighbours_A": {"Cu": [2.59, 2.59, 2.59, 2.59, 2.59, 2.59, 2.6, 2.6, 2.61, 2.61, 2.61, 2.61]}, "guest_Voronoi_volume_A3": 12.4, "largest_move_of_the_host_A": 0.1, "guest_Bader_charge_e": -0.58, "segregation_energy_eV": 0.0}}, {"form": "in place of Cu, 2.1 Å from the plane", "such_places_per_nm2": 36.13, "r²SCAN": {"site_without_the_guest": {"neighbours": "12 Cu at a mean 2.53 Å", "Voronoi_volume_A3": 11.4}, "guest_to_neighbours_A": {"Cu": [2.59, 2.59, 2.59, 2.59, 2.59, 2.59, 2.59, 2.6, 2.6, 2.6, 2.61, 2.61]}, "guest_Voronoi_volume_A3": 12.3, "largest_move_of_the_host_A": 0.09, "guest_Bader_charge_e": -0.58, "segregation_energy_eV": 0.01}}], "lowest_form": {"segregation_energy_eV": {"r²SCAN": 0.0, "PBEsol": 0.0, "RPBE": 0.01}, "agreement": "In r²SCAN, PBEsol and RPBE the value is within 0.05 eV of zero."}, "cohesion": {"method": "The cell is parted at the weakest cut that was found for the clean boundary (others may be as weak) by 13 Å of vacuum, with a dipole correction, and relaxed. The change in the work of separation is the guest's energy on the faces less that in its lowest form at the boundary (Rice and Wang's measure), so a positive one strengthens it and a negative one embrittles it. This is ideal brittle parting, with no plasticity, and it matters only as far as the guest gathers there. r²SCAN relaxed 2 of the potential's forms on the faces.", "lab_check": "This sort passed its lab check, of the sign of a guest's effect on cohesion in metals. Most of those measurements are loose, and the size of the change is unchecked.", "with_the_guest_in_its_lowest_form_on_or_just_under_either_face": {"form": "in place of Cu, 0.2 Å beyond the outermost plane of a face", "r²SCAN": {"site_without_the_guest": {"neighbours": "9 Cu at a mean 2.52 Å"}, "guest_to_neighbours_A": {"Cu": [2.59, 2.59, 2.59, 2.59, 2.59, 2.59, 2.7, 2.7, 2.7]}, "largest_move_of_the_host_A": 0.07, "guest_Bader_charge_e": -0.53, "change_in_work_function_eV": 0.05, "segregation_energy_eV": -0.63}, "change_in_work_of_separation_eV_per_guest": {"r²SCAN": -0.63, "PBEsol": -0.58, "RPBE": -0.53}, "at_this_coverage": {"r²SCAN": {"J_m2": -0.15, "percent_of_the_clean_work": -4.8}}, "agreement": "The methods agree on the sign. In r²SCAN, PBEsol and RPBE it lowers the work of separation of the boundary. They span 0.10 eV, or 16% of the largest."}, "with_the_guest_left_where_that_cut_finds_it": "the same form"}, "structure": {"about": "The lowest form at the boundary, relaxed in r²SCAN, in Å, from the guest outwards. The boundary is normal to z.", "cell": [[7.585, -4.379, 0.0], [7.585, 4.379, 0.0], [0.0, 0.0, 24.772]], "atoms": "Au 0.00 0.00 0.00; Cu -2.59 0.00 0.00; Cu -1.30 2.24 0.00; Cu 2.59 0.00 0.00; Cu 1.29 -2.24 0.00; Cu 1.30 2.24 0.00; Cu -1.29 -2.25 0.00; Cu -1.29 0.74 2.13; Cu -1.29 0.74 -2.13; Cu 1.31 0.74 2.13; Cu 0.01 -1.50 2.13; Cu 1.30 0.74 -2.13; Cu 0.01 -1.50 -2.13; Cu 0.01 2.91 2.08; Cu -2.51 -1.46 2.08; Cu 0.01 2.91 -2.08; Cu -2.52 -1.46 -2.08; Cu 2.53 -1.46 -2.08; Cu 2.54 -1.46 2.08; Cu 0.00 4.37 0.00; Cu -3.78 -2.19 0.00; Cu 3.79 -2.19 0.00; Cu -2.53 2.92 2.08; Cu -3.79 0.73 2.08; Cu -3.79 0.73 -2.08; Cu 3.81 0.73 -2.08; Cu 3.81 0.73 2.08; Cu 0.02 1.45 4.16; Cu -1.25 -0.74 4.16; Cu 0.02 1.45 -4.16; Cu -1.25 -0.74 -4.16; Cu 1.28 -0.74 4.16; Cu 1.28 -0.74 -4.16; Cu -5.06 0.00 0.00; Cu 5.06 0.00 0.00; Cu -2.52 1.46 4.15; Cu -2.52 1.46 -4.16; Cu 2.55 1.45 4.15; Cu 2.55 1.46 -4.15; Cu 0.02 -2.94 4.15; Cu 0.02 -2.94 -4.15; Cu -5.04 -1.46 2.08; Cu -5.04 -1.46 -2.08; Cu -1.25 3.63 4.14; Cu -3.77 -0.74 4.14; Cu -1.25 3.63 -4.14; Cu -3.77 -0.74 -4.14; Cu 1.28 3.63 4.14; Cu 1.28 3.63 -4.14; Cu -2.51 -2.93 4.14; Cu -2.51 -2.93 -4.14; Cu 5.06 -1.46 -2.08; Cu 3.80 -0.74 4.14; Cu 3.80 -0.74 -4.14; Cu 0.02 -0.01 6.21; Cu 0.02 -0.01 -6.21; Cu -6.31 0.71 2.08; Cu -6.31 0.71 -2.08; Cu -5.05 1.45 4.14; Cu -5.05 1.45 -4.14; Cu -1.25 2.18 6.21; Cu -2.51 -0.01 6.21; Cu -1.25 2.18 -6.21; Cu -2.51 -0.01 -6.21; Cu 6.33 0.71 -2.08; Cu 6.33 0.71 2.08; Cu 1.29 2.18 6.21; Cu -1.24 -2.20 6.21; Cu 1.29 2.18 -6.21; Cu -1.24 -2.20 -6.21; Cu 2.55 -0.01 6.21; Cu 1.28 -2.20 6.21; Cu 2.55 -0.01 -6.21; Cu 1.28 -2.20 -6.21; Cu -3.78 2.18 6.20; Cu 0.02 4.36 6.20; Cu -3.78 2.18 -6.21; Cu 0.02 4.36 -6.20; Cu -3.77 -2.20 6.20; Cu -3.77 -2.20 -6.20; Cu -5.04 -0.01 6.20; Cu -5.04 -0.01 -6.20; Cu 5.08 -0.01 6.20; Cu 5.08 -0.01 -6.20; Cu -1.24 0.72 8.27; Cu -1.24 0.71 -8.27; Cu 1.29 0.72 8.27; Cu 0.02 -1.48 8.27; Cu 1.29 0.71 -8.27; Cu 0.02 -1.48 -8.27; Cu 0.02 2.90 8.27; Cu -2.50 -1.47 8.27; Cu 0.02 2.90 -8.27; Cu -2.50 -1.48 -8.27; Cu 2.55 -1.47 8.27; Cu 2.55 -1.48 -8.27; Cu -2.51 2.91 8.26; Cu -3.77 0.72 8.26; Cu -2.50 2.90 -8.26; Cu -3.77 0.71 -8.26; Cu 3.82 0.72 8.26; Cu 3.82 0.71 -8.26; Cu -5.03 -1.47 8.26; Cu -5.03 -1.47 -8.26; Cu -6.30 0.71 8.26; Cu -6.30 0.71 -8.26; Cu 0.03 1.44 10.32; Cu -1.23 -0.75 10.32; Cu 0.03 1.44 -10.32; Cu -1.23 -0.75 -10.32; Cu 1.29 -0.75 10.32; Cu 1.30 -0.75 -10.32; Cu 6.34 0.71 8.26; Cu 6.35 0.71 -8.26; Cu -2.50 1.44 10.32; Cu -2.50 1.44 -10.32; Cu 2.56 1.44 10.32; Cu 0.03 -2.94 10.32; Cu 2.56 1.44 -10.32; Cu 0.03 -2.94 -10.32; Cu -1.23 3.63 10.32; Cu -3.76 -0.75 10.32; Cu -1.23 3.63 -10.32; Cu -3.76 -0.75 -10.32; Cu 1.29 3.63 10.32; Cu 1.30 3.63 -10.32; Cu 3.82 -0.75 10.32; Cu 3.82 -0.75 -10.32; Cu -5.03 1.44 10.32; Cu -5.03 1.44 -10.32; Cu 5.09 1.44 10.32; Cu 5.09 1.44 -10.32; Cu 0.04 -0.02 12.39; Cu -1.23 2.17 12.39; Cu -2.49 -0.02 12.39; Cu 1.30 2.17 12.39; Cu -1.23 -2.21 12.39; Cu 2.57 -0.02 12.39; Cu 1.30 -2.21 12.39; Cu -3.75 2.17 12.39; Cu 0.04 4.36 12.39; Cu 3.83 2.17 12.39; Cu -5.02 -0.02 12.39; Cu 5.09 -0.02 12.39"}, "run_times": ["relaxations with the learned potential PET-MAD, which propose the guest's sites, 3 runs (108 to 144 atoms): 98 to 269 s each on 16 vCPUs (AMD EPYC).", "r²SCAN relaxation, 8 runs (108 to 144 atoms): 80 to 418 s each on 8 vCPUs (AMD EPYC, Intel Xeon).", "r²SCAN single point, with a search for lower electronic states, in the DFT code, 7 runs (108 to 144 atoms): 354 to 1,789 s each on 16 vCPUs (AMD EPYC, AMD EPYC 9755, Intel Xeon).", "PBEsol stresses of the perfect crystal, for its lattice, in the DFT code (1 atoms): 4 s on 16 vCPUs (AMD EPYC).", "PBEsol single point, with a search for lower electronic states, in the DFT code, 2 runs (108 atoms): 319 to 320 s each on 8 vCPUs (AMD EPYC).", "RPBE stresses of the perfect crystal, for its lattice, in the DFT code (1 atoms): 5 s on 16 vCPUs (AMD EPYC).", "RPBE single point, with a search for lower electronic states, in the DFT code, 2 runs (108 atoms): 384 to 466 s each on 8 vCPUs (AMD EPYC).", "PBEsol single point, with a search for lower electronic states, in the DFT code, 2 runs (144 atoms): 351 to 710 s each on 16 vCPUs (AMD EPYC, Intel Xeon).", "RPBE single point, with a search for lower electronic states, in the DFT code, 2 runs (144 atoms): 362 to 490 s each on 16 vCPUs (AMD EPYC).", "r²SCAN relaxation, 4 runs (144 atoms): 144 to 417 s each on 16 vCPUs (AMD EPYC, AMD EPYC 9755, Intel Xeon).", "PBEsol single point, with a search for lower electronic states, in the DFT code (144 atoms): 35 s on one H100.", "PBEsol single point, with a search for lower electronic states, in the DFT code (144 atoms): 35 s on one H200.", "RPBE single point, with a search for lower electronic states, in the DFT code (144 atoms): 32 s on one H100.", "RPBE single point, with a search for lower electronic states, in the DFT code (144 atoms): 42 s on one H200."]}